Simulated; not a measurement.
{"title": "Ordered monolayers of R–OH (R = butyl) on bare TiN(100)", "method": "Plane-wave PAW DFT in VASP 6.6.1, at 0 K with no vibrations. rev-vdW-DF2 relaxed the structures, and r²SCAN+rVV10, optB88-vdW and BEEF-vdW are single points on those. The three vdW-DFs use VASP's recommended PAW datasets at 500 eV, and r²SCAN+rVV10 harder ones at 600 eV. The single points have real-space projectors, a dipole correction and on a metal a finer mesh of k-points than the relaxations. Smearing is Gaussian, of 0.15 eV on a metal and otherwise 0.03, and energies are extrapolated to none. At each density, rigid molecules with extended chains were packed from random starts, the learned potential PET-MAD-S with D3 relaxed and varied the best of those, and DFT relaxed the lowest few. The free molecule is the lowest of up to four conformers, with its chain extended.", "known_errors": "This kind of calculation missed our marks against measured monolayers, each of which was compared at its measured density, or else at the one with the lowest energy per molecule. For 33 layers the change of work function was off by 0.5 to 0.6 eV (69 to 87%, by the functional), mostly too negative, which is about as poor as guessing one value. Only 8 of those were measured from a clean face, and there rev-vdW-DF2 was off by 0.4 eV (56%). The tilts of 22 were off by 23° (109%), mostly too large. The thicknesses of 13 were off by 18%, and the densities of 18 by 19%, both mostly too small. The energies are unchecked. A second, harder search of 55 random layers found a packing over 0.1 eV lower for 3 of them, by up to 0.3 eV (16%). It moved their changes of work function, which depend strongly on the packing, by about 0.14 eV (12%) on average, and by up to 1.6 eV. Finer k-points moved 16 layers' energies by at most 0.02 eV (0.3% on average). The layer is a perfect crystal with at most three molecules in its cell, on a flat face. So small a cell can space the heads unevenly, which overstates a layer's crowding. A real layer has disordered chains, domains and pinholes, and may rebuild the face, as thiolates do on Cu, Ag and Au by binding adatoms. The search started from the stated form of the head, with acidic protons free to move, so another form may be lower. No barrier to forming the layer, or to its falling apart, was calculated. The energies leave out the entropy that a gas loses on binding, and any solvent, so they don't by themselves say which density forms. ", "face": {"name": "bare TiN(100)", "made": "The slab was cut from the bulk crystal, with 4 atomic layers. The lowest 2 are held at the bulk's places. It keeps the lattice constants of r²SCAN+rVV10, and was relaxed again in each layer's own cell."}, "molecule": {"formula": "C₄H₁₀O", "smiles": "OCCCC", "R": "butyl"}, "equation": "R–OH → RO* + ½ H₂", "notation": "* marks what is on the face, and a negative energy is downhill from the clean face and the gas. A tilt is from the face's normal, and the thickness runs from the clean face's highest atom to each molecule's highest, both other than H, and is averaged over the cell's molecules. The change of work function is that of the vacuum level over the face, against that under the slab.", "layers": [{"molecules_per_nm²": 4.48, "area_per_molecule_Å²": 22.3, "molecules_in_the_cell": 2, "k_points": "4×10", "energy_of_the_equation_per_molecule_eV": {"rev-vdW-DF2": -1.54, "r²SCAN+rVV10": -1.75, "optB88-vdW": -1.82, "BEEF-vdW": -1.34}, "energy_per_area_in_rev-vdW-DF2_eV_per_nm²": -6.9, "change_of_work_function_eV": {"rev-vdW-DF2": 0.27, "r²SCAN+rVV10": 0.47, "optB88-vdW": 0.31, "BEEF-vdW": 0.41}, "work_function_of_the_clean_slab_eV": {"rev-vdW-DF2": 3.18, "r²SCAN+rVV10": 2.79, "optB88-vdW": 3.19, "BEEF-vdW": 3.14}, "tilt_of_each_tail_degrees": [45, 52], "thickness_Å": 5.4, "gauche_bonds_within_the_cell's_tails": 0, "each_molecule's_bonds_to_the_face_Å": ["O–Ti 1.86", "O–Ti 1.83"], "packings_relaxed_with_the_potential": 80, "DFT's_other_packings_above_it_eV_per_molecule": [0.0, 0.06]}, {"molecules_per_nm²": 3.74, "area_per_molecule_Å²": 26.8, "molecules_in_the_cell": 1, "k_points": "7×10", "energy_of_the_equation_per_molecule_eV": {"rev-vdW-DF2": -1.57, "r²SCAN+rVV10": -1.78, "optB88-vdW": -1.84, "BEEF-vdW": -1.32}, "energy_per_area_in_rev-vdW-DF2_eV_per_nm²": -5.9, "change_of_work_function_eV": {"rev-vdW-DF2": 0.01, "r²SCAN+rVV10": 0.18, "optB88-vdW": 0.05, "BEEF-vdW": 0.14}, "work_function_of_the_clean_slab_eV": {"rev-vdW-DF2": 3.2, "r²SCAN+rVV10": 2.8, "optB88-vdW": 3.2, "BEEF-vdW": 3.15}, "tilt_of_each_tail_degrees": [65], "thickness_Å": 4.4, "gauche_bonds_within_the_cell's_tails": 0, "each_molecule's_bonds_to_the_face_Å": ["O–Ti 1.84"], "packings_relaxed_with_the_potential": 54, "DFT's_other_packings_above_it_eV_per_molecule": [0.08, 0.13]}, {"molecules_per_nm²": 3.2, "area_per_molecule_Å²": 31.2, "molecules_in_the_cell": 2, "k_points": "5×6", "energy_of_the_equation_per_molecule_eV": {"rev-vdW-DF2": -1.61, "r²SCAN+rVV10": -1.82, "optB88-vdW": -1.88, "BEEF-vdW": -1.34}, "energy_per_area_in_rev-vdW-DF2_eV_per_nm²": -5.2, "change_of_work_function_eV": {"rev-vdW-DF2": 0.03, "r²SCAN+rVV10": 0.19, "optB88-vdW": 0.06, "BEEF-vdW": 0.15}, "work_function_of_the_clean_slab_eV": {"rev-vdW-DF2": 3.18, "r²SCAN+rVV10": 2.79, "optB88-vdW": 3.19, "BEEF-vdW": 3.14}, "tilt_of_each_tail_degrees": [81, 81], "thickness_Å": 3.8, "gauche_bonds_within_the_cell's_tails": 0, "each_molecule's_bonds_to_the_face_Å": ["O–Ti 1.86", "O–Ti 1.84"], "packings_relaxed_with_the_potential": 62, "DFT's_other_packings_above_it_eV_per_molecule": [0.04, 0.11]}], "between_the_densities": {"molecules_per_nm²_with_the_lowest_energy_per_molecule": {"rev-vdW-DF2": 3.2, "r²SCAN+rVV10": 3.2, "optB88-vdW": 3.2, "BEEF-vdW": 3.2}, "one_density_is_within_0.05_eV_of_the_lowest_in_every_method": true, "energy_of_each_added_molecule_eV": {"from 3.20 to 3.74 per nm²": {"rev-vdW-DF2": -1.3, "r²SCAN+rVV10": -1.5, "optB88-vdW": -1.6, "BEEF-vdW": -1.2}, "from 3.74 to 4.48 per nm²": {"rev-vdW-DF2": -1.4, "r²SCAN+rVV10": -1.6, "optB88-vdW": -1.7, "BEEF-vdW": -1.4}}, "note": "An added molecule's energy is a small difference between two layers, which magnifies their errors several times."}, "structure_of_one_layer": {"molecules_per_nm²": 4.48, "cell_Å": [[-0.0, 10.77, 0.0], [-4.142, -0.828, 0.0], [0.0, 0.0, 30.0]], "atoms_Å": ["Ti -0.41 2.07 1.00 held", "N -2.49 1.66 1.00 held", "Ti -2.49 1.66 3.11 held", "N -0.41 2.07 3.11 held", "Ti -0.41 2.07 5.23", "N -2.48 1.66 5.24", "Ti -2.48 1.66 7.23", "N -2.90 3.73 7.34", "Ti -2.90 3.73 1.00 held", "N -0.83 4.14 1.00 held", "Ti -0.83 4.14 3.11 held", "N -2.90 3.73 3.11 held", "Ti -2.90 3.73 5.23", "N -0.83 4.14 5.27", "Ti -0.83 4.15 7.59", "N -1.25 6.23 7.35", "Ti -3.73 7.87 1.00 held", "N -1.66 8.28 1.00 held", "Ti -1.66 8.28 3.11 held", "N -3.73 7.87 3.11 held", "Ti -3.73 7.91 5.22", "N -1.66 8.28 5.23", "Ti -1.66 8.29 7.22", "N -2.08 -0.41 7.33", "Ti -2.07 -0.41 1.00 held", "N 0.00 0.00 1.00 held", "Ti 0.00 0.00 3.11 held", "N -2.07 -0.41 3.11 held", "Ti -2.07 -0.41 5.23", "N -0.00 0.01 5.27", "Ti 0.01 0.00 7.57", "N -0.41 2.07 7.33", "Ti -1.24 6.21 1.00 held", "N -3.31 5.80 1.00 held", "Ti -3.31 5.80 3.11 held", "N -1.24 6.21 3.11 held", "Ti -1.24 6.18 5.22", "N -3.32 5.80 5.24", "Ti -3.31 5.79 7.22", "N -3.72 7.86 7.34", "O -4.24 9.77 9.42", "C -4.90 8.82 10.20", "C -3.95 8.04 11.10", "C -4.66 7.01 11.97", "C -3.73 6.30 12.96", "H -5.46 8.09 9.55", "H -5.69 9.32 10.80", "H -3.19 7.55 10.46", "H -3.41 8.76 11.74", "H -5.47 7.51 12.53", "H -5.15 6.26 11.32", "H -2.92 5.76 12.44", "H -4.29 5.56 13.56", "H -3.27 7.01 13.65", "O -5.07 3.30 9.42", "C -5.96 3.15 10.49", "C -6.15 1.69 10.88", "C -6.85 1.55 12.24", "C -7.01 0.10 12.69", "H -6.95 3.60 10.23", "H -5.56 3.71 11.36", "H -6.75 1.17 10.11", "H -5.16 1.19 10.90", "H -6.27 2.11 13.00", "H -7.84 2.04 12.19", "H -7.54 -0.49 11.93", "H -7.59 0.04 13.63", "H -6.03 -0.37 12.87"]}, "run_times": ["rev-vdW-DF2 relaxation of a molecule in VASP, with the learned potential PET-MAD-S choosing the steps, 2 runs (15 atoms): 256 to 331 s each on 32 vCPUs (AMD EPYC).", "single points of a molecule in VASP, in rev-vdW-DF2, optB88-vdW, BEEF-vdW (15 atoms): 272 s on 32 vCPUs (AMD EPYC).", "single points of a molecule in VASP, in r²SCAN+rVV10 (15 atoms): 201 s on 32 vCPUs (AMD EPYC).", "rev-vdW-DF2 relaxation of a molecule in VASP, with the learned potential PET-MAD-S choosing the steps (2 atoms): 160 s on 8 vCPUs (AMD EPYC).", "single points of a molecule in VASP, in rev-vdW-DF2, optB88-vdW, BEEF-vdW (2 atoms): 206 s on 8 vCPUs (AMD EPYC).", "single points of a molecule in VASP, in r²SCAN+rVV10 (2 atoms): 183 s on 8 vCPUs (AMD EPYC).", "search over packings with the learned potential PET-MAD-S and D3, 2 runs (68 to 84 atoms): 261 to 342 s each on 32 vCPUs (AMD EPYC).", "rev-vdW-DF2 relaxation in VASP, with the learned potential PET-MAD-S choosing the steps, 8 runs (56 to 84 atoms): 867 to 2,464 s each on 32 vCPUs (AMD EPYC, Intel Xeon).", "rev-vdW-DF2 relaxation in VASP, with the learned potential PET-MAD-S choosing the steps, 8 runs (24 to 40 atoms): 766 to 2,235 s each on 16 vCPUs (AMD EPYC, Intel Xeon).", "single points in VASP, in rev-vdW-DF2, optB88-vdW, BEEF-vdW, 4 runs (56 to 84 atoms): 2,214 to 4,323 s each on 32 vCPUs (AMD EPYC).", "single points in VASP, in rev-vdW-DF2, optB88-vdW, BEEF-vdW, 4 runs (24 to 40 atoms): 1,611 to 3,334 s each on 16 vCPUs (AMD EPYC, Intel Xeon).", "single points in VASP, in r²SCAN+rVV10, 6 runs (24 to 84 atoms): 1,775 to 9,437 s each on 32 vCPUs (AMD EPYC, Intel Xeon).", "single points in VASP, in rev-vdW-DF2, with spin, 2 runs (68 to 84 atoms): 740 to 1,228 s each on 32 vCPUs (AMD EPYC, Intel Xeon).", "search over packings with the learned potential PET-MAD-S and D3 (38 atoms): 119 s on 16 vCPUs (AMD EPYC).", "single points in VASP, in rev-vdW-DF2, with spin (38 atoms): 718 s on 16 vCPUs (AMD EPYC)."]}